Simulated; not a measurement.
{"formula": "LaAgSn", "space_group": "P6_3/mmc", "property": "orbital make-up of the electronic states", "method": {"name": "r²SCAN, with Löwdin's projections of the states", "program": "our DFT code", "known_error": "In our tests on 61 crystals, our DFT code and VASP agreed within 0.05 eV on a centre and 1 point on a share nine times in ten, but another choice of orbitals often changes a share by 10 to 60% of itself, and typically moves a centre by 0.1 eV, or by 0.3 for an early metal's d and 0.7 for a metal's p."}, "notes": ["Our DFT code projects the states on free atoms' orbitals, made orthogonal by Löwdin's method, and our own script averages over energy, so counts and shares are approximate.", "A shell's centre is the mean energy of the middle 80% of its filled states, over all its element's atoms, and its marks are the means around their 10% and 90% points. Its count includes its share of the bonds, so a formally empty shell has one too.", "Energies are from the Fermi level, and states are counted down to −12 eV, or −17 for La 5d, Sn 5s and Sn 5p. A shell may have gaps between its marks, so its centre is a mean and needn't be a level. Weight in a distant band can pull a mark far out, and the centre too.", "Densities of states are of both spins, and are converged to about 5%, except beside narrow peaks and in dips. Those at the Fermi level are averaged over about 0.1 eV, so beside a steep edge they take in its tail.", "The rest of the states lies in shells that aren't named, such as most elements' outer s, or in no orbital, as between the atoms. Most metals' empty p shells aren't projected on, so their neighbours' counts and shares take in part of that weight.", "The d shell of La is wide enough to take in part of the neighbours' states, so its weight in the filled states and at the Fermi level can be too high.", "The f shell of La is empty in the free atom, so its count is mixed in from other states, and its weight in the filled states and at the Fermi level depends much on the projection.", "These states are calculated without spin–orbit coupling, which would split Sn 5p."], "caution": "The crystal's structure or ground state is in some doubt; see the notes after the results.", "values": {"filled_shells": {"La 5d": {"electrons_per_atom": 2.0, "centre_eV": -2.2, "lower_mark_eV": -6.5, "upper_mark_eV": -0.6}, "La 4f": {"electrons_per_atom": 0.2, "centre_eV": -1.49, "lower_mark_eV": -5.0, "upper_mark_eV": -0.4}, "Ag 4d": {"electrons_per_atom": 9.8, "centre_eV": -5.18, "lower_mark_eV": -5.6, "upper_mark_eV": -4.5}, "Sn 5s": {"electrons_per_atom": 1.4, "centre_eV": -7.5, "lower_mark_eV": -8.2, "upper_mark_eV": -3.8}, "Sn 5p": {"electrons_per_atom": 3.3, "centre_eV": -1.9, "lower_mark_eV": -4.8, "upper_mark_eV": -0.7}}, "states_at_the_fermi_level_per_eV_per_atom": 0.17, "mean_states_per_eV_per_atom_in_ranges_from_the_fermi_level": {"−1.5 to 0 eV": 0.63, "−0.3 to 0 eV": 0.13, "0 to 0.3 eV": 0.34, "0 to 1.5 eV": 0.65}, "shares_at_the_fermi_level_percent": {"La 5d": 62, "Sn 5p": 19, "La 4f": 6, "Ag 4d": 5, "Sn 5s": 1, "the rest": 7}, "states_at_the_fermi_level_per_eV_per_atom_of_its_element": {"La 5d": 0.32, "La 4f": 0.029, "Ag 4d": 0.028, "Sn 5s": 0.005, "Sn 5p": 0.098}}, "structure": {"cell": {"a": 4.78, "c": 8.254}, "sites": [["La", "2a", 0, 0, 0], ["Ag", "2c", "1/3", "2/3", 0.25], ["Sn", "2d", "1/3", "2/3", 0.75]], "relaxed_in": "r²SCAN", "starting_structure": "a guess, made by putting other elements into another crystal's structure, and relaxing or resizing it with learned potentials"}, "ground_state": {"method": "r²SCAN", "program": "our DFT code", "energy_above_hull_meV_per_atom": 14, "magnetic_order": "none"}, "notes_on_the_results": {"notes": ["Within 1.5 eV of the Fermi level the density of states, per eV and atom and averaged over about 0.1 eV, is highest (2.13) at the upper end of that range. Within 1.5 eV of the Fermi level it is lowest (0.13) at −0.15 eV.", "The remaining notes are on the crystal's structure and ground state.", "The crystal lies 14 meV per atom above another structure of this formula, one built by analogy with a form of PrAgSn, in space group P6_3mc."]}, "run_times": {"this_property": ["Our DFT code, r²SCAN single point with density of states (6 atoms, 405 k-points, 2,048-point k-mesh for the density of states): 33 s on 4 vCPUs (Intel Xeon)."]}}